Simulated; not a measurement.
{"series": "Adsorption of the compounds MF3 on α-cristobalite SiO₂(101) with 4.9 F per nm²", "what_changes": "the central atom M", "about": "These values are gathered from the members' own records, and the series may have further members that aren't given here. A pair of members is compared in the methods that have both. The methods disagree on it if two put it in opposite orders, each by more than any stated margin, and it's otherwise too close to tell if one is within that margin. Signs are counted likewise. A percentage is null where the mean size is within the margin. Agreement between methods doesn't show that they're right.", "quantities": [{"quantity": "adsorption energy, in eV", "methods_and_checks": ["Plane-wave PAW DFT, with one adsorbate in a periodic slab's cell. A learned potential proposed the poses, r²SCAN+rVV10 relaxed the best, and the other functionals took its lowest structure, which they relaxed again on metals and left as it was elsewhere, so another form may be lower in them. Each value is for the lowest structure found in which the adsorbate stays whole, counted from the clean slab and the free adsorbate, and is negative for binding. A member that reacted in every start, or in effect in its lowest structure, is missing. Reactions weren't searched for and no barrier was calculated, so a member with no remark on a lower product may be only metastable too. Members can also differ in their cell, as each one's coverage shows, and unlike surfaces in their slab's thickness and in how fully they're ended."], "members": [{"member": "BF3", "note": "0.6 per nm²; no bond to the surface; its class is unchecked against measurements", "r²SCAN+rVV10": -0.3, "rev-vdW-DF2": -0.19, "RPBE-D3": -0.16, "HSE06-D3": -0.21, "ωB97M-V": -0.26}, {"member": "NF3", "note": "0.6 per nm²; no bond to the surface; its class is unchecked against measurements", "r²SCAN+rVV10": -0.24, "rev-vdW-DF2": -0.15, "RPBE-D3": -0.09, "HSE06-D3": -0.13, "ωB97M-V": -0.21}, {"member": "ClF3", "note": "0.6 per nm²; no bond to the surface; its class is unchecked against measurements", "r²SCAN+rVV10": -0.36, "rev-vdW-DF2": -0.27, "RPBE-D3": -0.21, "HSE06-D3": -0.24, "ωB97M-V": -0.31}], "agreement": {"margin": 0.05, "all methods": {"on_each_member's_sign": {"agree": 3, "disagree": 0}, "on_each_pair's_order": {"agree": 1, "disagree": 0, "too_close_to_tell": 2}}, "rev-vdW-DF2 against r²SCAN+rVV10": {"on_each_member's_sign": {"agree": 3, "disagree": 0}, "on_each_pair's_order": {"agree": 2, "disagree": 0, "too_close_to_tell": 1}, "mean_difference": 0.0967, "mean_absolute_difference_as_percent_of_the_mean_size": 32.2, "mean_absolute_difference_in_changes_between_members_as_percent_of_their_mean_size": 16.7}, "RPBE-D3 against r²SCAN+rVV10": {"on_each_member's_sign": {"agree": 3, "disagree": 0}, "on_each_pair's_order": {"agree": 2, "disagree": 0, "too_close_to_tell": 1}, "mean_difference": 0.147, "mean_absolute_difference_as_percent_of_the_mean_size": 48.9, "mean_absolute_difference_in_changes_between_members_as_percent_of_their_mean_size": 8.3}, "HSE06-D3 against r²SCAN+rVV10": {"on_each_member's_sign": {"agree": 3, "disagree": 0}, "on_each_pair's_order": {"agree": 2, "disagree": 0, "too_close_to_tell": 1}, "mean_difference": 0.107, "mean_absolute_difference_as_percent_of_the_mean_size": 35.6, "mean_absolute_difference_in_changes_between_members_as_percent_of_their_mean_size": 25.0}, "ωB97M-V against r²SCAN+rVV10": {"on_each_member's_sign": {"agree": 3, "disagree": 0}, "on_each_pair's_order": {"agree": 1, "disagree": 0, "too_close_to_tell": 2}, "mean_difference": 0.04, "mean_absolute_difference_as_percent_of_the_mean_size": 13.3, "mean_absolute_difference_in_changes_between_members_as_percent_of_their_mean_size": 16.7}}}]}